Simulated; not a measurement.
{"formula": "Y3ZnAl2", "space_group": "P-3m1", "property": "Bader charges", "method": {"name": "r²SCAN, with Bader's analysis of the density", "program": "our DFT code", "known_error": "In our tests on over 100 crystals, our DFT code's and VASP's mean charges of an element differed by 0.01 e in the median, and by about 0.3 e at most, in perchlorates, where our DFT code's match a calculation with all the electrons."}, "notes": ["Sites are numbered by element in the order of the structure's list, and are given only where an element's atoms differ by 0.05 e or more.", "A Bader charge is not an oxidation state: in a salt it's usually smaller, and in an alloy it also counts how the atoms share the space.", "Our own script averages the atoms' charges, and gives any maximum of the density on a bond between two like atoms of a non-metal or metalloid to those atoms.", "Electrons between the atoms, as in an electride, count as an atom's unless the density has a maximum there."], "structure": {"cell": {"a": 5.084, "c": 12.458}, "sites": [["Y", "2c", 0, 0, 0.2479], ["Y", "2d", "1/3", "2/3", 0.0837], ["Y", "2d", "1/3", "2/3", 0.586], ["Zn", "2d", "1/3", "2/3", 0.8338], ["Al", "1a", 0, 0, 0], ["Al", "1b", 0, 0, 0.5], ["Al", "2d", "1/3", "2/3", 0.3322]], "relaxed_in": "r²SCAN", "starting_structure": "a guess, made by putting other elements into a known structure and scaling its cell"}, "values": {"mean_charges_e": {"Y": 1.39, "Zn": -1.18, "Al": -1.5}, "charges_of_unlike_sites_e": {"Al1": -1.64, "Al2": -1.37, "Al3": -1.49}, "mean_basin_volumes_Å3": {"Y": 17.7, "Zn": 25.7, "Al": 30.3}}, "ground_state": {"method": "r²SCAN", "program": "our DFT code", "energy_above_hull_meV_per_atom": 15, "magnetic_order": "none"}, "run_times": {"this_property": ["Our DFT code, r²SCAN single point with Bader charges (12 atoms, 400 k-points): 51 s on 4 vCPUs (Intel Xeon)."]}}